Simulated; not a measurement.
{"series": "Paramagnetic pairs with Sn on a site of Ga in wurtzite GaN, at the charge +1", "what_changes": "its partner (a small v is a vacancy)", "about": "These values are gathered from the members' own records, and the series may have further members that aren't given here. A pair of members is compared in the methods that have both. The methods disagree on it if two put it in opposite orders, each by more than any stated margin, and it's otherwise too close to tell if one is within that margin. Signs are counted likewise. A percentage is null where the mean size is within the margin. Agreement between methods doesn't show that they're right.", "quantities": [{"quantity": "the principal hyperfine coupling of ⁶⁹Ga, for the shell and along the axis where it's largest in HSE06, in MHz", "methods_and_checks": ["These are calculated by DFT in VASP, in HSE06, a dielectric-dependent PBE0, r²SCAN and PBEsol, all at HSE06's static structure, with no spin–orbit coupling. Even in the hybrids, a small isotropic part can be off by tens of per cent or more for that reason, as each record's tests on radicals show. Each cell has one k-point. For the same spin density a coupling goes as 1/S. Against measured couplings, HSE06's median error in size was 7% for nuclei other than transition-metal guests' own, which passed our check, and 39% for those, which missed it: d³ and d⁵ ions were too small, and the d⁷ and d⁸ ions of Co, Ni and Cu too large."], "members": [{"member": "Ca_Ga, S = 1/2", "HSE06": -100.0, "DD-PBE0": -95.2, "r²SCAN": -94.0, "PBEsol": -59.5}, {"member": "Cd_Ga, S = 1/2", "HSE06": -92.4, "DD-PBE0": -84.5, "r²SCAN": -76.5, "PBEsol": -45.6}, {"member": "F_i, S = 1/2", "HSE06": -110.0, "DD-PBE0": -105.0, "r²SCAN": -112.0, "PBEsol": -94.1}, {"member": "Fe_Ga, S = 5/2", "HSE06": 9.12, "DD-PBE0": 9.97, "r²SCAN": 10.6, "PBEsol": 13.8}, {"member": "H_i, S = 1/2", "note": "never the lowest charge", "HSE06": 38.1, "DD-PBE0": 40.1, "r²SCAN": 41.3, "PBEsol": 46.7}, {"member": "Mn_Ga, S = 2", "HSE06": 19.6, "DD-PBE0": 20.8, "r²SCAN": 23.9, "PBEsol": 26.0}, {"member": "v_Ga, S = 3/2", "note": "another state is close", "HSE06": -36.6, "DD-PBE0": -35.3, "r²SCAN": -37.3, "PBEsol": -30.9}, {"member": "v_N, S = 1/2", "HSE06": 781.0, "DD-PBE0": 776.0, "r²SCAN": 819.0, "PBEsol": 767.0}], "agreement": {"margin": 1.0, "all methods": {"on_each_member's_sign": {"agree": 8, "disagree": 0}, "on_each_pair's_order": {"agree": 28, "disagree": 0}}, "DD-PBE0 against HSE06": {"on_each_member's_sign": {"agree": 8, "disagree": 0}, "on_each_pair's_order": {"agree": 28, "disagree": 0}, "mean_difference": 2.26, "mean_absolute_difference_as_percent_of_the_mean_size": 2.4, "mean_absolute_difference_in_changes_between_members_as_percent_of_their_mean_size": 1.7}, "r²SCAN against HSE06": {"on_each_member's_sign": {"agree": 8, "disagree": 0}, "on_each_pair's_order": {"agree": 28, "disagree": 0}, "mean_difference": 8.27, "mean_absolute_difference_as_percent_of_the_mean_size": 6.0, "mean_absolute_difference_in_changes_between_members_as_percent_of_their_mean_size": 5.2}, "PBEsol against HSE06": {"on_each_member's_sign": {"agree": 8, "disagree": 0}, "on_each_pair's_order": {"agree": 28, "disagree": 0}, "mean_difference": 14.3, "mean_absolute_difference_as_percent_of_the_mean_size": 12.0, "mean_absolute_difference_in_changes_between_members_as_percent_of_their_mean_size": 8.7}}}, {"quantity": "the principal hyperfine coupling of ¹⁴N, for the shell and along the axis where it's largest in HSE06, in MHz", "methods_and_checks": ["These are calculated by DFT in VASP, in HSE06, a dielectric-dependent PBE0, r²SCAN and PBEsol, all at HSE06's static structure, with no spin–orbit coupling. Even in the hybrids, a small isotropic part can be off by tens of per cent or more for that reason, as each record's tests on radicals show. Each cell has one k-point. For the same spin density a coupling goes as 1/S. Against measured couplings, HSE06's median error in size was 7% for nuclei other than transition-metal guests' own, which passed our check, and 39% for those, which missed it: d³ and d⁵ ions were too small, and the d⁷ and d⁸ ions of Co, Ni and Cu too large."], "members": [{"member": "Ca_Ga, S = 1/2", "HSE06": 101.0, "DD-PBE0": 93.7, "r²SCAN": 105.0, "PBEsol": 52.4}, {"member": "Cd_Ga, S = 1/2", "HSE06": 76.1, "DD-PBE0": 66.1, "r²SCAN": 61.6, "PBEsol": 32.4}, {"member": "F_i, S = 1/2", "HSE06": 110.0, "DD-PBE0": 107.0, "r²SCAN": 136.0, "PBEsol": 92.0}, {"member": "Fe_Ga, S = 5/2", "HSE06": 7.24, "DD-PBE0": 7.22, "r²SCAN": 8.55, "PBEsol": 6.85}, {"member": "H_i, S = 1/2", "note": "never the lowest charge", "HSE06": 113.0, "DD-PBE0": 111.0, "r²SCAN": 113.0, "PBEsol": 102.0}, {"member": "Mn_Ga, S = 2", "HSE06": 6.82, "DD-PBE0": 6.91, "r²SCAN": 8.32, "PBEsol": 7.04}, {"member": "v_Ga, S = 3/2", "note": "another state is close", "HSE06": 37.9, "DD-PBE0": 36.4, "r²SCAN": 45.4, "PBEsol": 29.2}, {"member": "v_N, S = 1/2", "note": "In PBEsol this coupling differs between the one k-point and a mesh by 11% of the larger.", "HSE06": 28.6, "DD-PBE0": 28.5, "r²SCAN": 29.1, "PBEsol": 28.6}], "agreement": {"margin": 1.0, "all methods": {"on_each_member's_sign": {"agree": 8, "disagree": 0}, "on_each_pair's_order": {"agree": 25, "disagree": 1, "too_close_to_tell": 2}}, "DD-PBE0 against HSE06": {"on_each_member's_sign": {"agree": 8, "disagree": 0}, "on_each_pair's_order": {"agree": 27, "disagree": 0, "too_close_to_tell": 1}, "mean_difference": -2.98, "mean_absolute_difference_as_percent_of_the_mean_size": 5.0, "mean_absolute_difference_in_changes_between_members_as_percent_of_their_mean_size": 7.7}, "r²SCAN against HSE06": {"on_each_member's_sign": {"agree": 8, "disagree": 0}, "on_each_pair's_order": {"agree": 26, "disagree": 1, "too_close_to_tell": 1}, "mean_difference": 3.29, "mean_absolute_difference_as_percent_of_the_mean_size": 11.5, "mean_absolute_difference_in_changes_between_members_as_percent_of_their_mean_size": 21.9}, "PBEsol against HSE06": {"on_each_member's_sign": {"agree": 8, "disagree": 0}, "on_each_pair's_order": {"agree": 26, "disagree": 0, "too_close_to_tell": 2}, "mean_difference": -16.3, "mean_absolute_difference_as_percent_of_the_mean_size": 27.2, "mean_absolute_difference_in_changes_between_members_as_percent_of_their_mean_size": 40.7}}}]}